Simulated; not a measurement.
{"formula": "Ba3AgNbS6", "space_group": "R-3c", "property": "orbital make-up of the electronic states", "method": {"name": "r²SCAN+rVV10, with Löwdin's projections of the states", "program": "our DFT code", "known_error": "In our tests on 61 crystals, our DFT code and VASP agreed within 0.05 eV on a centre and 1 point on a share nine times in ten, but another choice of orbitals often changes a share by 10 to 60% of itself, and typically moves a centre by 0.1 eV, or by 0.3 for an early metal's d and 0.7 for a metal's p."}, "notes": ["Our DFT code projects the states on free atoms' orbitals, made orthogonal by Löwdin's method, and our own script averages over energy, so counts and shares are approximate.", "A shell's centre is the mean energy of the middle 80% of its filled states, over all its element's atoms, and its marks are the means around their 10% and 90% points. Its count includes its share of the bonds, so a formally empty shell has one too.", "Energies are from the valence-band top, and states are counted down to −12 eV, or −17 for Ba 5p, Nb 4d and S 3p. A shell may have gaps between its marks, so its centre is a mean and needn't be a level. Weight in a distant band can pull a mark far out, and the centre too.", "The shares of the highest filled and the lowest empty state are means over any states that are degenerate with them. Those within 0.3 eV can differ, since a flatter band nearby can outweigh that state.", "The rest of the states lies in shells that aren't named, such as most elements' outer s, or in no orbital, as between the atoms. Most metals' empty p shells aren't projected on, so their neighbours' counts and shares take in part of that weight.", "The empty d shell of Ba is projected on for the shares, and not for the counts.", "The d shell of Ba is wide enough to take in part of the neighbours' states, so its weight in the filled states can be too high.", "These states are calculated without spin–orbit coupling, which would split Ba 5p.", "The remaining notes are on the crystal's structure and ground state.", "r²SCAN+rVV10 puts Cu's and Ag's filled d levels too high, so such a compound's gap is typically 0.6 to 1.1 eV too narrow, and can close."], "values": {"filled_shells": {"Ag 4d": {"electrons_per_atom": 9.9, "centre_eV": -2.84, "lower_mark_eV": -3.7, "upper_mark_eV": -1.1}, "Ba 5p": {"electrons_per_atom": 6.0, "centre_eV": -12.12, "lower_mark_eV": -13.1, "upper_mark_eV": -11.0}, "Nb 4d": {"electrons_per_atom": 3.7, "centre_eV": null, "lower_mark_eV": null, "upper_mark_eV": -2.0}, "S 3p": {"electrons_per_atom": 5.0, "centre_eV": -2.09, "lower_mark_eV": -3.8, "upper_mark_eV": -0.5}}, "shares_within_0.3_eV_of_the_valence_band_top_percent": {"S 3p": 75, "Ag 4d": 15, "Ba 5d": 5, "Nb 4d": 3, "the rest": 3}, "shares_within_0.3_eV_of_the_conduction_band_bottom_percent": {"Nb 4d": 60, "S 3p": 20, "Ba 5d": 13, "Ag 4d": 1, "the rest": 6}, "shares_of_the_highest_filled_state_percent": {"S 3p": 79, "Ag 4d": 12, "Ba 5d": 4, "Nb 4d": 3, "the rest": 2}, "shares_of_the_lowest_empty_state_percent": {"Nb 4d": 60, "S 3p": 17, "Ba 5d": 16, "the rest": 6}}, "structure": {"cell": {"a": 11.91, "c": 13.754}, "sites": [["Ag", "6a", 0, 0, 0.25], ["Ba", "18e", 0.3728, 0, 0.25], ["Nb", "6b", 0, 0, 0], ["S", "36f", 0.025, 0.179, 0.3937]], "relaxed_in": "r²SCAN+rVV10", "starting_structure": "a guess, made by putting other elements into another crystal's structure, and relaxing or resizing it with learned potentials"}, "ground_state": {"method": "r²SCAN+rVV10", "program": "our DFT code", "energy_above_hull_meV_per_atom": 0, "magnetic_order": "none"}, "notes_on_the_results": {"notes": ["Part of Nb 4d lies far down, among the s bands, which pull its lower mark down to −9.8 eV, and can pull its centre too, which comes out at −3.72 eV, so neither is given as a value.", "The highest energy at which Ba 5p holds most of the states is −11.82 eV, with no empty range between that and the next filled states."]}, "run_times": {"this_property": ["Our DFT code, r²SCAN+rVV10 single point with density of states, 2 runs (22 atoms, 4×4×4 k-mesh, 7×7×7 k-mesh for the density of states): 37 to 40 s each on 16 vCPUs (AMD EPYC).", "Of these, the runs added for the analysis of the shells (methods run: r²SCAN+rVV10) used 11 vCPU-minutes.", "Of these, the runs added for the analysis of the band edges (methods run: r²SCAN+rVV10) used 9.9 vCPU-minutes.", "A calculation may also rest on runs that weren't added for it."]}}